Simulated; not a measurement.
{"property": "how strain changes a point defect's energies", "host": "zircon-type HfSiO4", "formula": "HfSiO4", "defect": "N on a site of O paired with Y on a site of Hf", "symbol": "N_O–Y_Hf", "method": "Plane-wave PAW DFT, in a supercell of 180 sites with one k-point away from Γ, Gaussian smearing of 0.01 eV and no symmetry, at 0 K and without vibrations, dispersion or spin–orbit coupling. Each charge starts from its own lowest site, structure and spin, which a search of many sites, rebonded shapes and random moves had found in r²SCAN and HSE06, without strain and with an older build. HSE06 relaxed the atoms to 0.005 eV/Å without strain, and to 0.01 at each strain of the series. DD-r²SCAN and r²SCAN each moved the atoms again, without strain. Each method has its own lattice and elastic constants, and its cutoff's middle is 510 eV in HSE06, 570 eV in DD-r²SCAN and 570 eV in r²SCAN. DD-r²SCAN is a dielectric-dependent global hybrid on r²SCAN, whose 26.9% of exact exchange is the inverse of r²SCAN's optical permittivity. Each relaxed cell was searched for lower electronic states, with an open shell's net spin held. A strained one starts from the unstrained structure and magnetic order, so another form may come lower under strain. Dipoles come from the stress less the perfect supercell's, averaged over the defect's own symmetry. Charged formation energies have Kumagai and Oba's correction, with r²SCAN's static permittivity and its slope in the strain. Their dipoles take the band edge's own slope, in place of the program's estimated offset.", "known_error": "Against measurements, and as a share of their mean size, HSE06 missed the volumes of 12 dopants in Si, Ge, GaAs and diamond by 20% on average, the pressure shifts of 16 levels in Si, Ge, GaAs and InP by 19%, and the traceless dipoles of 6 defects in Si and diamond by 26%, with every clear sign right. Most of those levels' shifts are largely the band's own. No other host was checked, and so no oxide or nitride.", "definitions": "Strain and stress are positive in tension. The conventional cell's a lies along x and its b in the plane of x and y, and tensors are listed as xx, yy, zz, yz, xz and xy. The elastic dipole is minus the formation energy's slope in the strain, with the atoms' chemical potentials fixed. The relaxation volume is that energy's slope in the pressure, where 1 Å³ is 6.24 meV/GPa. It's the crystal's change of volume at a fixed number of sites. An atom's listed neighbours are only its nearest, and may leave out bonds that are over about a tenth longer. A charged defect's values depend on where its electrons go, and have the Fermi level tied to the valence band's top unless they name the conduction band. Where a strain splits either edge, dipoles and slopes take its mean, while the series takes the highest valence state and the lowest conduction one. Under biaxial strain the crystal is a film on the named plane with a free face, and under uniaxial stress a bar along the named direction with free sides, both by linear elasticity. Slopes are for the printed orientation under each equivalent plane or direction. The series takes at each sign the one that lowers the energy most, as if the defect could turn. Each charge is oriented and turned by itself, so the difference of two charges' printed slopes needn't be a level's. The values hold only for the printed form and its copies under the host's symmetry. Any form on an unlike site or along an unlike bond wasn't strained, though it can lie close in energy and have slopes of the other sign.", "notes": ["At the charge -1: In the search this pair lay above its separated parts at every Fermi level, so it isn't bound, and would last only while they can't move.", "At the charge -2: In the search this pair lay above its separated parts at every Fermi level, so it isn't bound, and would last only while they can't move.", "By the search it can also take the charge +1 and +4, at which it wasn't strained.", "All the methods share a supercell and k-point that needn't have the host's symmetry. Where an unpaired electron has nearly equal orbitals to choose from, that can pick one or turn the dipole."], "host_crystal": {"space_group": "I4_1/amd", "a_b_c_Å": {"HSE06": [6.591, 6.591, 5.958], "DD-r²SCAN": [6.552, 6.552, 5.937], "r²SCAN": [6.581, 6.581, 5.971]}, "volume_per_atom_Å3": {"HSE06": 10.78, "DD-r²SCAN": 10.62, "r²SCAN": 10.78}, "bulk_modulus_GPa": {"HSE06": 231, "DD-r²SCAN": 248, "r²SCAN": 235}, "elastic_constants_in_HSE06_GPa": {"C11": 438, "C12": 66, "C13": 155, "C33": 507, "C44": 116, "C66": 53}, "band_gap_eV": {"HSE06": 7.24, "DD-r²SCAN": 8.67, "r²SCAN": 5.99}, "gap_under_pressure_meV_per_GPa": {"HSE06": 24.6, "DD-r²SCAN": 24.3, "r²SCAN": 24.8}, "dipole_to_add_per_unit_charge_for_the_conduction_band_in_HSE06_eV": [5.8, 5.8, 5.3, 0.0, 0.0, 0.0]}, "states": [{"charge": 0, "net_spin_μB": 2, "structure_in_HSE06": {"point_group_within_0.04_Å": "m", "in_words": "One N has 1 Si at 1.77 Å and 1 Hf at 2.23 Å, and lies 0.31 Å from a site of O, which in the perfect crystal has 3 neighbours at a mean 2.00 Å. One Y has 7 O at 2.19 to 2.37 Å, 1 N at 2.67 Å and 1 Si at 2.94 Å, and lies on a site of Hf, which in the perfect crystal has 8 neighbours at a mean 2.19 Å. The largest moments, in μB, are 1.49 on N.", "nearest_atoms_Å": ["Y 0.00 -0.70 1.14", "N 0.00 0.69 -1.14", "Si 0.00 -0.82 -2.05", "O 0.01 -2.87 1.45", "O -2.15 -0.62 0.64", "O 2.15 -0.61 0.64", "Hf 0.00 2.80 -0.39", "O 0.00 1.54 1.40", "O 1.26 -0.66 3.07", "O -1.26 -0.66 3.07", "O 0.00 -1.90 -0.90", "Si 0.00 -0.65 4.08"]}, "Bader_charges_and_volumes_in_HSE06": "N -0.90 e and 13.9 Å³; Y +2.32 e and 11.1 Å³; the perfect host's Hf +2.85 e and 9.4 Å³; the perfect host's O -1.54 e and 13.1 Å³; the perfect host's Si +3.30 e and 2.8 Å³", "elastic_dipole_eV": {"HSE06": [12.8, 19.6, 17.0, 0.7, 0.0, 0.0], "DD-r²SCAN": [13.7, 21.5, 17.9, 0.6, 0.0, 0.0], "r²SCAN": [13.7, 19.2, 16.9, 0.9, 0.0, 0.0]}, "relaxation_volume_Å3": {"HSE06": 11.4, "DD-r²SCAN": 11.4, "r²SCAN": 11.3}, "slopes_of_the_formation_energy": {"meV_per_%_of_biaxial_strain": {"(0 0 1)": {"HSE06": -220, "DD-r²SCAN": -242, "r²SCAN": -224}}, "meV_per_%_of_strain_under_uniaxial_stress": {"[1 0 0]": {"HSE06": -69, "DD-r²SCAN": -74, "r²SCAN": -77}, "[0 1 0]": {"HSE06": -140, "DD-r²SCAN": -156, "r²SCAN": -135}}}}, {"charge": -1, "net_spin_μB": 1, "structure_in_HSE06": {"point_group_within_0.04_Å": "m", "in_words": "One N has 1 Si at 1.69 Å, 1 Hf at 2.14 Å and 1 Y at 2.42 Å, and lies 0.15 Å from a site of O, which in the perfect crystal has 3 neighbours at a mean 2.00 Å. One Y has 7 O at 2.22 to 2.41 Å, 1 N at 2.42 Å and 2 Si at 3.00 to 3.05 Å, and lies on a site of Hf, which in the perfect crystal has 8 neighbours at a mean 2.19 Å. The largest moments, in μB, are 0.74 on N.", "nearest_atoms_Å": ["Y 0.00 -0.65 1.02", "N 0.00 0.64 -1.02", "Si 0.00 -0.72 -2.02", "Hf 0.00 2.70 -0.44", "O -2.19 -0.64 0.62", "O 2.19 -0.64 0.62", "O 0.00 -2.85 1.40", "O -0.01 1.56 1.43", "O 1.26 -0.65 3.03", "O -1.26 -0.65 3.02", "O 0.00 -1.95 -1.00", "Si 0.00 -0.64 4.02"]}, "Bader_charges_and_volumes_in_HSE06": "N -1.48 e and 14.8 Å³; Y +2.30 e and 11.1 Å³", "elastic_dipole_eV": {"HSE06": [14.3, 18.7, 17.6, 1.4, 0.0, 0.0], "DD-r²SCAN": [15.3, 20.2, 18.4, 1.5, 0.0, 0.0], "r²SCAN": [14.9, 19.0, 17.7, 1.4, 0.0, 0.0]}, "relaxation_volume_Å3": {"HSE06": 11.6, "DD-r²SCAN": 11.6, "r²SCAN": 11.7}, "relaxation_volume_with_the_Fermi_level_at_the_conduction_band_Å3": {"HSE06": 7.7, "DD-r²SCAN": 7.7, "r²SCAN": 7.7}, "slopes_of_the_formation_energy": {"meV_per_%_of_biaxial_strain": {"(0 0 1)": {"HSE06": -223, "DD-r²SCAN": -243, "r²SCAN": -229}}, "meV_per_%_of_strain_under_uniaxial_stress": {"[1 0 0]": {"HSE06": -83, "DD-r²SCAN": -90, "r²SCAN": -87}, "[0 1 0]": {"HSE06": -129, "DD-r²SCAN": -140, "r²SCAN": -130}}}}, {"charge": -2, "net_spin_μB": 0, "structure_in_HSE06": {"point_group_within_0.1_Å": "m", "in_words": "One N has 1 Si at 1.63 Å, 1 Hf at 1.97 Å and 1 Y at 2.30 Å, and lies on a site of O, which in the perfect crystal has 3 neighbours at a mean 2.00 Å. One Y has 7 O at 2.22 to 2.42 Å, 1 N at 2.30 Å and 2 Si at 2.95 to 3.05 Å, and lies on a site of Hf, which in the perfect crystal has 8 neighbours at a mean 2.19 Å.", "nearest_atoms_Å": ["Y 0.00 -0.62 0.97", "N 0.00 0.62 -0.97", "Si 0.00 -0.66 -1.98", "Hf 0.00 2.52 -0.46", "O 0.00 1.54 1.48", "O -2.21 -0.70 0.65", "O 2.21 -0.69 0.65", "O 0.00 -2.85 1.41", "O 0.00 -1.98 -1.02", "O 1.27 -0.66 3.04", "O -1.27 -0.66 3.04", "Si 0.00 -0.66 4.02"]}, "Bader_charges_and_volumes_in_HSE06": "N -2.02 e and 15.7 Å³; Y +2.29 e and 11.1 Å³", "elastic_dipole_eV": {"HSE06": [17.3, 18.3, 22.4, 1.8, 0.0, 0.0], "DD-r²SCAN": [18.3, 19.4, 23.2, 1.8, 0.0, 0.0], "r²SCAN": [17.8, 18.8, 22.5, 1.8, 0.0, 0.0]}, "relaxation_volume_Å3": {"HSE06": 13.0, "DD-r²SCAN": 12.8, "r²SCAN": 13.1}, "relaxation_volume_with_the_Fermi_level_at_the_conduction_band_Å3": {"HSE06": 5.1, "DD-r²SCAN": 5.0, "r²SCAN": 5.2}, "slopes_of_the_formation_energy": {"meV_per_%_of_biaxial_strain": {"(0 0 1)": {"HSE06": -219, "DD-r²SCAN": -236, "r²SCAN": -226}}, "meV_per_%_of_strain_under_uniaxial_stress": {"[1 0 0]": {"HSE06": -99, "DD-r²SCAN": -106, "r²SCAN": -102}, "[0 1 0]": {"HSE06": -110, "DD-r²SCAN": -117, "r²SCAN": -113}}}}], "levels": [{"transition": "(0/-1)", "above_the_valence_band_eV": {"HSE06": 2.01, "DD-r²SCAN": 2.79, "r²SCAN": 1.24}, "growth_of_its_distance_from_the_valence_band_meV_per_GPa": {"HSE06": 1, "DD-r²SCAN": 1, "r²SCAN": 2}, "growth_of_its_distance_from_the_conduction_band_meV_per_GPa": {"HSE06": 23, "DD-r²SCAN": 23, "r²SCAN": 22}}, {"transition": "(-1/-2)", "above_the_valence_band_eV": {"HSE06": 3.13, "DD-r²SCAN": 4.03, "r²SCAN": 2.3}, "growth_of_its_distance_from_the_valence_band_meV_per_GPa": {"HSE06": 9, "DD-r²SCAN": 8, "r²SCAN": 9}, "growth_of_its_distance_from_the_conduction_band_meV_per_GPa": {"HSE06": 16, "DD-r²SCAN": 16, "r²SCAN": 16}}], "agreement_of_the_methods": "Each of the defect's volumes and slopes has 3 methods. Of the 17 that aren't close to zero, they agree on every sign, and their range is a median 7% of the largest size. They agree on the order of the charges' volumes. With r²SCAN in a supercell of 360 sites with its own shape and k-point, the relaxation volume of the charge 0 is 11.3 Å³ against 11.3, which differs by 0% of the host's volume per atom. Its dipole's components change by up to 0.1 eV and its principal values by 0.1, of at most 19.6. With r²SCAN in a supercell of 360 sites with its own shape and k-point, the relaxation volume of the charge -1 is 11.7 Å³ against 11.7, which differs by 0% of the host's volume per atom. Its dipole's components change by up to 0.1 eV and its principal values by 0.1, of at most 20.0. With r²SCAN in a supercell of 360 sites with its own shape and k-point, the relaxation volume of the charge -2 is 13.2 Å³ against 13.1, which differs by 0% of the host's volume per atom. Its dipole's components change by up to 0.1 eV and its principal values by 0.1, of at most 23.2.", "series_in_HSE06": {"hydrostatic_pressure": {"volume_change_%": [-1.5, 0.0, 1.5], "pressure_GPa": [3.61, 0.0, -3.33], "band_gap_eV": [7.323, 7.238, 7.152], "charge_0": {"change_in_formation_energy_meV": [248, 0, -244], "mean_distance_from_N_to_its_1_nearest_Si_Å": [1.764, 1.772, 1.78], "mean_distance_from_Y_to_its_7_nearest_O_Å": [2.25, 2.264, 2.278]}, "charge_-1": {"change_in_formation_energy_meV": [253, 0, -251], "mean_distance_from_N_to_its_1_nearest_Si_Å": [1.685, 1.692, 1.699], "mean_distance_from_Y_to_its_7_nearest_O_Å": [2.28, 2.294, 2.309]}, "charge_-2": {"change_in_formation_energy_meV": [282, 0, -286], "mean_distance_from_N_to_its_1_nearest_Si_Å": [1.622, 1.629, 1.635], "mean_distance_from_Y_to_its_7_nearest_O_Å": [2.301, 2.316, 2.33]}, "(0/-1)_above_the_valence_band_eV": [2.012, 2.007, 2.0], "(-1/-2)_above_the_valence_band_eV": [3.161, 3.132, 3.097]}, "biaxial_strain_on_(0 0 1)": {"strain_%": [-2.0, -1.0, 0.0, 1.0, 2.0], "stress_GPa": [-9.11, -4.33, 0.0, 3.88, 7.31], "volume_change_per_unit_strain": 1.39, "band_gap_eV": [7.374, 7.32, 7.238, 7.15, 7.062], "rise_of_the_valence_top_beyond_its_mean_slope_meV": [-2, 1, 0, 5, 11], "charge_0": {"change_in_formation_energy_meV": [462, 226, 0, -214, -415], "mean_distance_from_N_to_its_1_nearest_Si_Å": [1.755, 1.764, 1.772, 1.781, 1.789], "mean_distance_from_Y_to_its_7_nearest_O_Å": [2.239, 2.251, 2.264, 2.276, 2.289]}, "charge_-1": {"change_in_formation_energy_meV": [471, 228, 0, -221, -430], "mean_distance_from_N_to_its_1_nearest_Si_Å": [1.682, 1.687, 1.692, 1.697, 1.701], "mean_distance_from_Y_to_its_7_nearest_O_Å": [2.27, 2.282, 2.294, 2.306, 2.319]}, "charge_-2": {"change_in_formation_energy_meV": [456, 221, 0, -227, -450], "mean_distance_from_N_to_its_1_nearest_Si_Å": [1.619, 1.624, 1.629, 1.633, 1.638], "mean_distance_from_Y_to_its_7_nearest_O_Å": [2.293, 2.304, 2.316, 2.327, 2.339]}, "(0/-1)_above_the_valence_band_eV": [2.016, 2.009, 2.007, 2.0, 1.992], "(-1/-2)_above_the_valence_band_eV": [3.117, 3.125, 3.132, 3.126, 3.112]}, "uniaxial_stress_along_[1 0 0]_unless_another_is_named": {"strain_%": [-1.0, 0.0, 1.0], "stress_GPa": [-4.05, 0.0, 3.74], "volume_change_per_unit_strain": 0.66, "band_gap_eV": [7.277, 7.238, 7.197], "charge_0": {"direction": ["[1 0 0]", null, "[0 1 0]"], "change_in_formation_energy_meV": [71, 0, -139], "mean_distance_from_N_to_its_1_nearest_Si_Å": [1.772, 1.772, 1.78], "mean_distance_from_Y_to_its_7_nearest_O_Å": [2.258, 2.264, 2.269]}, "charge_-1": {"direction": ["[1 0 0]", null, "[0 1 0]"], "change_in_formation_energy_meV": [85, 0, -128], "mean_distance_from_N_to_its_1_nearest_Si_Å": [1.692, 1.692, 1.696], "mean_distance_from_Y_to_its_7_nearest_O_Å": [2.288, 2.294, 2.3]}, "charge_-2": {"direction": ["[1 0 0]", null, "[0 1 0]"], "change_in_formation_energy_meV": [98, 0, -115], "mean_distance_from_N_to_its_1_nearest_Si_Å": [1.627, 1.629, 1.632], "mean_distance_from_Y_to_its_7_nearest_O_Å": [2.309, 2.316, 2.32]}, "(0/-1)_above_the_valence_band_eV": [2.021, 2.007, 2.018], "(-1/-2)_above_the_valence_band_eV": [3.146, 3.132, 3.145]}}, "run_times": ["HSE06 relaxation and search for lower states of the perfect supercell, in the DFT code (180 atoms): 38 s on one H200.", "HSE06 relaxation and search for lower states, in the DFT code, 3 runs (180 atoms): 38 to 63 s each on one H100.", "HSE06 relaxations and searches for lower states under strain of the perfect supercell, in the DFT code, 4 runs (180 atoms): 69 to 143 s each on one H200.", "HSE06 relaxations and searches for lower states under strain, in the DFT code, 3 runs (180 atoms): 275 to 462 s each on one H100.", "DD-r²SCAN relaxation and search for lower states of the perfect supercell, in the DFT code (180 atoms): 55 s on one H200.", "DD-r²SCAN relaxation and search for lower states, in the DFT code, 3 runs (180 atoms): 55 to 80 s each on one H100.", "r²SCAN relaxation and search for lower states of the perfect supercell, in the DFT code (180 atoms): 201 s on 16 vCPUs (AMD EPYC).", "r²SCAN relaxation and search for lower states, in the DFT code, 3 runs (180 atoms): 259 to 427 s each on 16 vCPUs (AMD EPYC 9755, Intel Xeon 6975P-C).", "r²SCAN relaxation and search for lower states of the perfect supercell, in the DFT code (360 atoms): 576 s on 32 vCPUs (AMD EPYC).", "r²SCAN relaxation and search for lower states, in the DFT code, 3 runs (360 atoms): 719 to 1,132 s each on 32 vCPUs (AMD EPYC 9755)."]}